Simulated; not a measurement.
{"series": "Local modes of B_Si–Ga_Si(-1) across hosts", "what_changes": "the host", "about": "These values are gathered from the members' own records, and the series may have further members that aren't given here. A pair of members is compared in the methods that have both. The methods disagree on it if two put it in opposite orders, each by more than any stated margin, and it's otherwise too close to tell if one is within that margin. Signs are counted likewise. A percentage is null where the mean size is within the margin. Agreement between methods doesn't show that they're right.", "quantities": [{"quantity": "the harmonic wavenumber of the highest local vibrational mode of the defect's light atoms and their neighbours, in cm⁻¹", "methods_and_checks": ["Plane-wave PAW DFT in VASP, by finite displacements, in cells of 64 to 224 sites. Each method relaxes the defect itself, on one fixed lattice. A mode counts as local only outside the host's phonon bands, so a defect with none may still vibrate faster than one whose mode lies in a gap between them. Another method's value is for the mode that is highest in r²SCAN, though it may not be that method's own highest. It's r²SCAN's value times their ratio, which may be from a smaller cell or fewer k-points. A small v is a vacancy. For modes of heavier atoms, r²SCAN passed a check against 45 measured lines in semiconductors, with none in an oxide. It found no mode for one. Its harmonic values of the rest were 2.0% off on average and 9% at worst, and its changes between defects in one host were 8% off, with the right sign in 269 of the 270 that were over 3%. HSE06 was about 2% off, and PBEsol and RPBE 3 to 4% too low."], "members": [{"member": "4H-SiC", "note": "In r²SCAN it lies in the gap between the host's phonon bands, from 627 to 740 cm⁻¹. The light atom with the largest share is B (12%), which is nearest to C at 1.68 Å and C at 1.75 Å.", "r²SCAN": 692.0, "HSE06": 707.0, "PBEsol": 686.0, "RPBE": 690.0}, {"member": "α-quartz SiO₂", "note": "In r²SCAN it lies in the gap between the host's phonon bands, from 861 to 1062 cm⁻¹, but so near them that the longest longitudinal optical waves, which the cell lacks, may reach it. The light atom with the largest share is B (46%), which is nearest to O at 1.44 Å and O at 1.45 Å.", "r²SCAN": 913.0, "HSE06": 934.0, "PBEsol": 874.0, "RPBE": 871.0}], "agreement": {"margin": 10.0, "all methods": {"on_each_member's_sign": {"agree": 2, "disagree": 0}, "on_each_pair's_order": {"agree": 1, "disagree": 0}}, "HSE06 against r²SCAN": {"on_each_member's_sign": {"agree": 2, "disagree": 0}, "on_each_pair's_order": {"agree": 1, "disagree": 0}, "mean_difference": 18.0, "mean_absolute_difference_as_percent_of_the_mean_size": 2.2, "mean_absolute_difference_in_changes_between_members_as_percent_of_their_mean_size": 2.7}, "PBEsol against r²SCAN": {"on_each_member's_sign": {"agree": 2, "disagree": 0}, "on_each_pair's_order": {"agree": 1, "disagree": 0}, "mean_difference": -22.5, "mean_absolute_difference_as_percent_of_the_mean_size": 2.8, "mean_absolute_difference_in_changes_between_members_as_percent_of_their_mean_size": 14.9}, "RPBE against r²SCAN": {"on_each_member's_sign": {"agree": 2, "disagree": 0}, "on_each_pair's_order": {"agree": 1, "disagree": 0}, "mean_difference": -22.0, "mean_absolute_difference_as_percent_of_the_mean_size": 2.7, "mean_absolute_difference_in_changes_between_members_as_percent_of_their_mean_size": 18.1}}}]}